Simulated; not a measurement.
{"property": "ideal tensile strength", "host": "GaSb", "host_structure": "zinc-blende", "load": "tension along [2 1 1]", "series": ["Ideal strengths of zinc-blende GaSb", "The ideal strength of zinc-blende crystals in tension along [2 1 1]"], "definition": "The crystal is stretched along [2 1 1], which is z, with its atoms and the other five stresses relaxed. The x axis is along [0 1 -1]. The ideal strength is the first peak of the true stress against the engineering strain, along a path that keeps the cell's periodicity and the symmetry that the load leaves. It is an upper bound for a crystal with no defects, and real ones usually fail far below it.", "method": "r²SCAN, PBEsol and RPBE each relaxed the crystal and followed its own path, in VASP 6.6.1 (a patched build), in a cell of 2 atoms with 4,096 k-points and Gaussian smearing of 0.1 eV. All values are from plane waves to 600 eV and the PAW datasets Ga_h and Sb_d_GW. Stresses were corrected for the basis's Pulay stress. An optimiser of ours relaxed whatever the load's symmetry leaves free, until what was left should change the stress by about 1% or 0.02 GPa, though a point, even the peak, can be some 6% high where the crystal is about to give way. The highest point was then nudged, within that symmetry, and relaxed again more tightly. A fall of under 2% or 0.03 GPa isn't counted as a peak. The peak is the highest calculated point, so its strain can be off by half a step, and its stress can be about 2% low. HSE06 is a single point at r²SCAN's peak, on 125 k-points. Its stress is the slope of its energy along that path, with r²SCAN's change to the finer mesh added, so it only estimates its own peak. The runs had no spin, and at the highest stress a start from parallel moments found no lower state. r²SCAN's path was tested near its highest stress, and further back if it was unstable there. The test took the phonons by finite displacements (Phonopy), at the 4 wavevectors of a supercell of 8 atoms with 144 k-points, and long waves in every direction from the elastic constants under that stress. It misses instabilities at other wavevectors, and any that has healed by that strain. Wavevectors are in the conventional cell's reciprocal vectors. Gaps are those on the k-mesh. There is no spin–orbit coupling, zero-point motion or temperature.", "known_errors": "On the cases calculated so far, the main method missed its check against published measurements, most of them taken from abstracts or at second hand: the limit in tension should be at least the strength of the best whiskers, nanowires and sheets, and was 2.4 times that at the median of 31 axes. But it was over 10% below in 5, mostly fcc metals along [1 1 0], whose measurements are themselves doubtful. Over all, the order was right in 84% of the pairs whose measurements differ by over 30%. In a sample of cases, a finer k-mesh with less smearing moved most peaks by under 1%, but several metals' by up to 7%. Where a curve pauses, the mesh can also decide whether that pause counts as the first peak, and so change the value severalfold. Single points in a second code, our DFT code, on the same structures gave most peak stresses within 2%, and all over 1 GPa within 6%. Where PBEsol's peak was estimated in the same way as HSE06's, as a test, it missed that functional's own by 1% at the median, but by over 10% in a few cases.", "peak_stress_GPa": {"r2SCAN": 9.99, "PBEsol": 9.57, "RPBE": 7.33, "HSE06": 10.2}, "agreement": "The methods span 2.87 GPa, or 31% of their mean size.", "strain_at_the_peak_percent": {"r2SCAN": 19.1, "PBEsol": 20.0, "RPBE": 17.5}, "how_the_path_ends": {"r2SCAN, PBEsol and RPBE": "The stress passes through a smooth peak."}, "earlier_instability": "In r²SCAN no tested phonon or long wave is clearly unstable at a strain of 17.5%, where the stress is 99% of its highest.", "peak_stress_over_modulus_under_this_load_r2SCAN": 0.113, "unstrained_crystal": {"space_group": "F-43m (216)", "conventional_cell_to_which_the_indices_refer": {"r2SCAN": {"a_ang": 6.135}, "PBEsol": {"a_ang": 6.113}, "RPBE": {"a_ang": 6.283}}, "modulus_under_this_load_from_the_elastic_constants_r2SCAN_GPa": 89, "the_same_from_a_parabola_through_the_path's_first_three_points_r2SCAN_GPa": 88, "structure_r2SCAN": {"cell_ang": [[0.0, 3.542, 2.505], [-2.169, 0.0, 3.757], [2.169, 0.0, 3.757]], "atoms_ang": ["Ga 0.000 0.000 0.000", "Sb 0.000 0.886 2.505"]}}, "path_r2SCAN": {"columns": ["strain_percent", "stress_GPa", "energy_meV_per_atom", "volume_change_percent", "strain_along_x_percent", "strain_along_y_percent", "the_Ga–Sb_bond_that_stretches_most_ang", "gap_eV"], "rows": ["0.0 | 0.01 | 0.0 | 0.0 | 0.0 | 0.0 | 2.657 | 0.38", "1.0 | 0.88 | 0.8 | 0.6 | -0.3 | -0.2 | 2.669 | 0.31", "2.5 | 2.15 | 4.8 | 1.4 | -0.7 | -0.4 | 2.688 | 0.19", "5.0 | 4.16 | 18.9 | 2.9 | -1.2 | -0.8 | 2.724 | 0.06", "7.5 | 5.89 | 41.2 | 4.4 | -1.6 | -1.3 | 2.764 | 0.0", "10.0 | 7.4 | 70.2 | 6.0 | -1.9 | -1.8 | 2.808 | 0.0", "12.5 | 8.52 | 104.7 | 7.5 | -2.2 | -2.2 | 2.86 | 0.0", "15.0 | 9.39 | 143.2 | 9.0 | -2.6 | -2.7 | 2.916 | 0.0", "17.5 | 9.88 | 184.3 | 10.5 | -2.8 | -3.2 | 2.982 | 0.0", "19.1 | 9.99 | 211.3 | 11.7 | -2.9 | -3.4 | 3.037 | 0.0", "20.0 | 9.88 | 226.2 | 12.4 | -2.9 | -3.5 | 3.073 | 0.0", "21.2 | 9.77 | 246.9 | 13.1 | -3.0 | -3.8 | 3.113 | 0.0", "22.5 | 9.27 | 266.7 | 14.4 | -2.9 | -3.8 | 3.185 | 0.0"]}, "tests_of_stability_r2SCAN": {"columns": ["strain_percent", "lowest_phonon", "stiffness_of_the_softest_long_wave_GPa"], "rows": ["17.5 | 1.54 THz at q = (0, 1, 0) | 8.3"]}, "path_PBEsol_strain_percent_and_stress_GPa": "0.0 0.01; 1.0 0.81; 2.5 2.0; 5.0 3.83; 7.5 5.47; 10.0 6.85; 12.5 7.92; 15.0 8.81; 17.5 9.4; 20.0 9.57; 22.5 9.48; 25.0 9.08", "path_RPBE_strain_percent_and_stress_GPa": "0.0 -0.03; 1.0 0.69; 2.5 1.72; 5.0 3.25; 7.5 4.61; 10.0 5.71; 12.5 6.54; 15.0 7.13; 17.5 7.33; 20.0 7.06", "at_the_highest_stress_r2SCAN": {"space_group": "Cm (8)", "stresses_xx_yy_zz_yz_xz_xy_GPa_tension_positive": [0.0, 0.03, 9.99, -0.01, 0.0, 0.0], "bonds_in_the_cell_with_their_lengths_unstrained_and_here_ang": ["1 Ga–Sb: 2.66 to 3.04", "2 Ga–Sb: 2.66 to 2.72", "1 Ga–Sb: 2.66 to 2.65"], "structure": {"cell_ang": [[0.0, 3.422, 2.83], [-2.107, 0.0, 4.475], [2.107, 0.0, 4.475]], "atoms_ang": ["Ga 0.000 0.043 0.004", "Sb 0.000 0.813 2.941"]}}, "gaps_there_on_HSE06's_mesh_eV": {"HSE06": 0.0, "r2SCAN": 0.0}, "run_times": ["r²SCAN relaxation of the crystal, in VASP (2 atoms): 235 s on 16 vCPUs (AMD EPYC).", "r²SCAN relaxations along the path, in VASP, 5 runs (2 atoms): 1,270 to 2,322 s each on 16 vCPUs (AMD EPYC).", "r²SCAN single point at the peak, and a trial of moments, in VASP (2 atoms): 1,137 s on 16 vCPUs (AMD EPYC).", "HSE06 single point at the peak, in VASP (2 atoms): 1,459 s on 32 vCPUs (Intel Xeon).", "r²SCAN single point at the peak, in VASP (2 atoms): 57 s on 16 vCPUs (Intel Xeon).", "r²SCAN phonons and stiffness of the unstrained crystal, in VASP (32 atoms): 6,868 s on 32 vCPUs (Intel Xeon).", "r²SCAN phonons and stiffness of the strained crystal, in VASP (8 atoms): 3,374 s on 32 vCPUs (Intel Xeon).", "PBEsol relaxation of the crystal, in VASP (2 atoms): 38 s on 16 vCPUs (AMD EPYC).", "PBEsol relaxations along the path, in VASP (2 atoms): 1,271 s on 16 vCPUs (AMD EPYC).", "RPBE relaxation of the crystal, in VASP (2 atoms): 53 s on 16 vCPUs (AMD EPYC).", "RPBE relaxations along the path, in VASP, 2 runs (2 atoms): 504 to 1,371 s each on 16 vCPUs (AMD EPYC)."]}